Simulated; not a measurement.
{"property": "how strain changes a point defect's energies", "host": "SiGe ordered as zinc blende", "formula": "SiGe", "defect": "P on a site of Ge paired with an interstitial F", "symbol": "P_Ge–F_i", "method": "Plane-wave PAW DFT, in a supercell of 256 sites with one k-point away from Γ, Gaussian smearing of 0.01 eV and no symmetry, at 0 K and without vibrations, dispersion or spin–orbit coupling. Each charge starts from its own lowest site, structure and spin, which a search of many sites, rebonded shapes and random moves had found in r²SCAN and HSE06, without strain and with an older build. HSE06 relaxed the atoms to 0.005 eV/Å without strain, and to 0.01 at each strain of the series. DD-r²SCAN and r²SCAN each moved the atoms again, without strain. Each method has its own lattice and elastic constants, and its cutoff's middle is 510 eV in HSE06, 570 eV in DD-r²SCAN and 570 eV in r²SCAN. DD-r²SCAN is a dielectric-dependent global hybrid on r²SCAN, whose 7.7% of exact exchange is the inverse of r²SCAN's optical permittivity. G₀W₀ gives only the slope of the host's gap, on r²SCAN's orbitals and lattice and among 6×6×6 k-points. Each relaxed cell was searched for lower electronic states. A strained one starts from the unstrained structure and magnetic order, so another form may come lower under strain. Dipoles come from the stress less the perfect supercell's, averaged over the defect's own symmetry.", "known_error": "Against measurements, and as a share of their mean size, HSE06 missed the volumes of 12 dopants in Si, Ge, GaAs and diamond by 20% on average, the pressure shifts of 16 levels in Si, Ge, GaAs and InP by 19%, and the traceless dipoles of 6 defects in Si and diamond by 26%, with every clear sign right. Most of those levels' shifts are largely the band's own. No other host was checked, and so no oxide or nitride.", "definitions": "Strain and stress are positive in tension. The conventional cell's a lies along x and its b in the plane of x and y, and tensors are listed as xx, yy, zz, yz, xz and xy. The elastic dipole is minus the formation energy's slope in the strain, with the atoms' chemical potentials fixed. The relaxation volume is that energy's slope in the pressure, where 1 Å³ is 6.24 meV/GPa. It's the crystal's change of volume at a fixed number of sites. An atom's listed neighbours are only its nearest, and may leave out bonds that are over about a tenth longer. Under biaxial strain the crystal is a film on the named plane with a free face, and under uniaxial stress a bar along the named direction with free sides, both by linear elasticity. Slopes are for the printed orientation under each equivalent plane or direction. The series takes at each sign the one that lowers the energy most, as if the defect could turn.", "notes": [], "host_crystal": {"space_group": "F-43m", "a_b_c_Å": {"HSE06": [5.551, 5.551, 5.551], "DD-r²SCAN": [5.538, 5.538, 5.538], "r²SCAN": [5.547, 5.547, 5.547]}, "volume_per_atom_Å3": {"HSE06": 21.38, "DD-r²SCAN": 21.24, "r²SCAN": 21.33}, "bulk_modulus_GPa": {"HSE06": 85, "DD-r²SCAN": 87, "r²SCAN": 84}, "elastic_constants_in_HSE06_GPa": {"C11": 150, "C12": 53, "C44": 76}, "band_gap_eV": {"HSE06": 1.1, "DD-r²SCAN": 1.08, "r²SCAN": 0.77}, "gap_under_pressure_meV_per_GPa": {"HSE06": -17.4, "DD-r²SCAN": -16.5, "r²SCAN": -17.6, "G₀W₀": -11.4}}, "states": [{"charge": 0, "net_spin_μB": 0, "structure_in_HSE06": {"point_group_within_0.04_Å": "3m", "in_words": "One P has 3 Si at 2.33 Å and 1 Si at 2.71 Å, and lies on a site of Ge, which in the perfect crystal has 4 neighbours at a mean 2.40 Å. One F lies between the sites, with 1 Si at 1.75 Å. The host's other largest moves are Si by 0.39 Å.", "nearest_atoms_Å": ["P 1.29 1.29 1.29", "F -1.29 -1.29 -1.29", "Si -0.28 -0.28 -0.28", "Si 2.67 0.02 2.67", "Si 2.67 2.67 0.02", "Si 0.02 2.67 2.67"]}, "Bader_charges_and_volumes_in_HSE06": "P -1.44 e and 28.4 Å³; F -0.95 e and 10.7 Å³; the perfect host's Ge -0.29 e and 23.2 Å³; the perfect host's Si +0.29 e and 19.5 Å³", "elastic_dipole_eV": {"HSE06": [1.2, 1.2, 1.2, 0.1, 0.1, 0.1], "DD-r²SCAN": [1.5, 1.5, 1.5, 0.1, 0.1, 0.1], "r²SCAN": [1.5, 1.5, 1.5, 0.0, 0.0, 0.0]}, "relaxation_volume_Å3": {"HSE06": 2.2, "DD-r²SCAN": 2.8, "r²SCAN": 2.8}, "slopes_of_the_formation_energy": {"meV_per_%_of_biaxial_strain": {"(0 0 1), (0 1 0), (1 0 0)": {"HSE06": -15, "DD-r²SCAN": -20, "r²SCAN": -19}}, "meV_per_%_of_strain_under_uniaxial_stress": {"[1 1 0], [0 1 1], [1 0 1]": {"HSE06": -9, "DD-r²SCAN": -10, "r²SCAN": -10}, "[1 -1 0], [1 0 -1], [0 1 -1]": {"HSE06": -6, "DD-r²SCAN": -9, "r²SCAN": -9}}}}], "agreement_of_the_methods": "Each of the defect's volumes and slopes has 3 methods. Of the 4 that aren't close to zero, they agree on every sign, and their range is a median 21% of the largest size.", "series_in_HSE06": {"hydrostatic_pressure": {"volume_change_%": [-1.5, 0.0, 1.5], "pressure_GPa": [1.32, 0.0, -1.23], "band_gap_eV": [1.074, 1.096, 1.118], "charge_0": {"change_in_formation_energy_meV": [17, 0, -19], "mean_distance_from_P_to_its_3_nearest_Si_Å": [2.323, 2.333, 2.341], "mean_distance_from_F_to_its_1_nearest_Si_Å": [1.764, 1.755, 1.745]}}, "biaxial_strain_on_(0 0 1)_unless_another_is_named": {"strain_%": [-2.0, -1.0, 0.0, 1.0, 2.0], "stress_GPa": [-3.53, -1.71, 0.0, 1.6, 3.09], "volume_change_per_unit_strain": 1.29, "band_gap_eV": [0.855, 0.978, 1.096, 0.923, 0.756], "charge_0": {"change_in_formation_energy_meV": [28, 15, 0, -16, -35], "mean_distance_from_P_to_its_3_nearest_Si_Å": [2.317, 2.325, 2.333, 2.34, 2.347], "mean_distance_from_F_to_its_1_nearest_Si_Å": [1.77, 1.763, 1.755, 1.746, 1.738]}}, "uniaxial_stress_along_[1 1 0]_unless_another_is_named": {"strain_%": [-1.0, 0.0, 1.0], "stress_GPa": [-1.62, 0.0, 1.55], "volume_change_per_unit_strain": 0.62, "band_gap_eV": [0.99, 1.096, 1.006], "charge_0": {"direction": ["[1 -1 0]", null, "[1 1 0]"], "change_in_formation_energy_meV": [6, 0, -11], "mean_distance_from_P_to_its_3_nearest_Si_Å": [2.326, 2.333, 2.333], "mean_distance_from_F_to_its_1_nearest_Si_Å": [1.756, 1.755, 1.748]}}}, "run_times": ["HSE06 relaxation and search for lower states of the perfect supercell, in the DFT code (256 atoms): 78 s on one H200.", "HSE06 relaxation and search for lower states, in the DFT code (257 atoms): 89 s on one H200.", "HSE06 relaxations and searches for lower states under strain of the perfect supercell, in the DFT code, 2 runs (256 atoms): 139 to 271 s each on one H200.", "HSE06 relaxations and searches for lower states under strain of the perfect supercell, in the DFT code, 2 runs (256 atoms): 153 to 154 s each on one H100.", "HSE06 relaxations and searches for lower states under strain, in the DFT code (257 atoms): 637 s on one H200.", "DD-r²SCAN relaxation and search for lower states of the perfect supercell, in the DFT code (256 atoms): 102 s on one H200.", "DD-r²SCAN relaxation and search for lower states, in the DFT code (257 atoms): 104 s on one H200.", "r²SCAN relaxation and search for lower states of the perfect supercell, in the DFT code (256 atoms): 176 s on 32 vCPUs (AMD EPYC).", "r²SCAN relaxation and search for lower states, in the DFT code (257 atoms): 237 s on 32 vCPUs (AMD EPYC)."]}